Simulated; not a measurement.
{"series": "Guests on sites of In at the antiphase boundary on (1 1 0) in zinc-blende InP", "what_changes": "the guest", "about": "These values are gathered from the members' own records, and the series may have further members that aren't given here. A pair of members is compared in the methods that have both. The methods disagree on it if two put it in opposite orders, each by more than any stated margin, and it's otherwise too close to tell if one is within that margin. Signs are counted likewise. A percentage is null where the mean size is within the margin. Agreement between methods doesn't show that they're right.", "quantities": [{"quantity": "the segregation energy on the site nearest the fault's middle, in eV", "methods_and_checks": ["Each energy is against a site far from the fault, and is negative where the fault binds the guest. r²SCAN relaxed a member in the DFT code, with plane waves and PAW, and any other functional is a single point on that structure, scaled to its own volume but for HSE06 and TASK. No segregation energy has been checked against a measurement."], "members": [{"member": "Be on a site of In, at a charge of −1", "note": "The two farthest sites differ by 0.064 eV, or 49% of the largest energy near the fault, so the reference is that uncertain.", "r2SCAN": 0.13, "HSE06": 0.125, "PBEsol": 0.122}, {"member": "B on a site of In, neutral", "note": "The two farthest sites differ by 0.168 eV, or 56% of the largest energy near the fault, so the reference is that uncertain.", "r2SCAN": -0.299, "HSE06": -0.306, "PBEsol": -0.2}, {"member": "C on a site of In, at a charge of +1", "note": "The two farthest sites differ by 0.263 eV, or 27% of the largest energy near the fault, so the reference is that uncertain.", "r2SCAN": -0.975, "HSE06": -0.977, "PBEsol": -0.755}, {"member": "Mg on a site of In, at a charge of −1", "note": "The two farthest sites differ by 0.027 eV, or 6% of the largest energy near the fault, so the reference is that uncertain.", "r2SCAN": 0.485, "HSE06": 0.481, "PBEsol": 0.415}, {"member": "Al on a site of In, neutral", "note": "The two farthest sites differ by 0.043 eV, or 16% of the largest energy near the fault, so the reference is that uncertain.", "r2SCAN": 0.268, "HSE06": 0.247, "PBEsol": 0.257}, {"member": "Si on a site of In, at a charge of +1", "note": "The two farthest sites differ by 0.112 eV, or 65% of the largest energy near the fault, so the reference is that uncertain.", "r2SCAN": -0.143, "HSE06": -0.17, "PBEsol": -0.076}, {"member": "Ca on a site of In, at a charge of −1", "note": "The two farthest sites differ by 0.092 eV, or 12% of the largest energy near the fault, so the reference is that uncertain.", "r2SCAN": 0.758, "HSE06": 0.785, "PBEsol": 0.66}, {"member": "Sc on a site of In, neutral", "r2SCAN": 0.763, "HSE06": 0.768, "PBEsol": 0.712}, {"member": "Ti on a site of In, at a charge of +1", "note": "The two farthest sites differ by 0.081 eV, or 12% of the largest energy near the fault, so the reference is that uncertain.", "r2SCAN": 0.656, "HSE06": 0.587, "PBEsol": 0.694}, {"member": "Mn on a site of In, at a charge of −1", "r2SCAN": 0.361, "HSE06": 0.4, "PBEsol": 0.289}, {"member": "Fe on a site of In, neutral", "note": "In r²SCAN the DFT code warned of changed_orbitals. The two farthest sites differ by 0.069 eV, or 177% of the largest energy near the fault, so the reference is that uncertain. The cell's moment differs by over 1.5 μB between sites, so their energies are of unlike magnetic states.", "r2SCAN": 0.004, "HSE06": -0.112, "PBEsol": -0.146}, {"member": "Ga on a site of In, neutral", "note": "The two farthest sites differ by 0.052 eV, or 80% of the largest energy near the fault, so the reference is that uncertain.", "r2SCAN": -0.049, "HSE06": -0.046, "PBEsol": -0.024}, {"member": "Ge on a site of In, at a charge of +1", "note": "The two farthest sites differ by 0.103 eV, or 24% of the largest energy near the fault, so the reference is that uncertain.", "r2SCAN": -0.432, "HSE06": -0.436, "PBEsol": -0.344}, {"member": "As on a site of In, neutral", "r2SCAN": -0.609, "HSE06": -0.616, "PBEsol": -0.508}, {"member": "Y on a site of In, neutral", "note": "The two farthest sites differ by 0.040 eV, or 5% of the largest energy near the fault, so the reference is that uncertain.", "r2SCAN": 0.858, "HSE06": 0.875, "PBEsol": 0.781}, {"member": "Zr on a site of In, at a charge of +1", "note": "The two farthest sites differ by 0.045 eV, or 5% of the largest energy near the fault, so the reference is that uncertain.", "r2SCAN": 0.861, "HSE06": 0.849, "PBEsol": 0.843}, {"member": "Cd on a site of In, at a charge of −1", "note": "The two farthest sites differ by 0.034 eV, or 22% of the largest energy near the fault, so the reference is that uncertain.", "r2SCAN": 0.155, "HSE06": 0.173, "PBEsol": 0.114}, {"member": "Sn on a site of In, at a charge of +1", "note": "The two farthest sites differ by 0.047 eV, or 15% of the largest energy near the fault, so the reference is that uncertain.", "r2SCAN": -0.323, "HSE06": -0.331, "PBEsol": -0.272}, {"member": "Sb on a site of In, neutral", "note": "The two farthest sites differ by 0.039 eV, or 8% of the largest energy near the fault, so the reference is that uncertain.", "r2SCAN": -0.496, "HSE06": -0.534, "PBEsol": -0.41}, {"member": "Tl on a site of In, neutral", "r2SCAN": -0.307, "HSE06": -0.289, "PBEsol": -0.25}], "agreement": {"margin": 0.01, "all methods": {"on_each_member's_sign": {"agree": 19, "disagree": 0, "too_close_to_tell": 1}, "on_each_pair's_order": {"agree": 183, "disagree": 6, "too_close_to_tell": 1}}, "HSE06 against r2SCAN": {"on_each_member's_sign": {"agree": 19, "disagree": 0, "too_close_to_tell": 1}, "on_each_pair's_order": {"agree": 186, "disagree": 1, "too_close_to_tell": 3}, "mean_difference": -0.00965, "mean_absolute_difference_as_percent_of_the_mean_size": 5.0, "mean_absolute_difference_in_changes_between_members_as_percent_of_their_mean_size": 5.6}, "PBEsol against r2SCAN": {"on_each_member's_sign": {"agree": 19, "disagree": 0, "too_close_to_tell": 1}, "on_each_pair's_order": {"agree": 183, "disagree": 3, "too_close_to_tell": 4}, "mean_difference": 0.0118, "mean_absolute_difference_as_percent_of_the_mean_size": 16.0, "mean_absolute_difference_in_changes_between_members_as_percent_of_their_mean_size": 16.0}}}, {"quantity": "the segregation energy on the next site, 3.1 Å from the fault's middle, in eV", "methods_and_checks": ["Each energy is against a site far from the fault, and is negative where the fault binds the guest. r²SCAN relaxed a member in the DFT code, with plane waves and PAW, and any other functional is a single point on that structure, scaled to its own volume but for HSE06 and TASK. No segregation energy has been checked against a measurement."], "members": [{"member": "Be on a site of In, at a charge of −1", "note": "The two farthest sites differ by 0.064 eV, or 49% of the largest energy near the fault, so the reference is that uncertain.", "r2SCAN": 0.069, "HSE06": 0.069, "PBEsol": 0.065}, {"member": "B on a site of In, neutral", "note": "The two farthest sites differ by 0.168 eV, or 56% of the largest energy near the fault, so the reference is that uncertain.", "r2SCAN": 0.205, "HSE06": 0.217, "PBEsol": 0.199}, {"member": "C on a site of In, at a charge of +1", "note": "The two farthest sites differ by 0.263 eV, or 27% of the largest energy near the fault, so the reference is that uncertain.", "r2SCAN": -0.011, "HSE06": 0.196, "PBEsol": 0.091}, {"member": "Mg on a site of In, at a charge of −1", "note": "The two farthest sites differ by 0.027 eV, or 6% of the largest energy near the fault, so the reference is that uncertain.", "r2SCAN": -0.062, "HSE06": -0.067, "PBEsol": -0.067}, {"member": "Al on a site of In, neutral", "note": "The two farthest sites differ by 0.043 eV, or 16% of the largest energy near the fault, so the reference is that uncertain.", "r2SCAN": 0.082, "HSE06": 0.08, "PBEsol": 0.072}, {"member": "Si on a site of In, at a charge of +1", "note": "The two farthest sites differ by 0.112 eV, or 65% of the largest energy near the fault, so the reference is that uncertain.", "r2SCAN": 0.171, "HSE06": 0.179, "PBEsol": 0.159}, {"member": "Ca on a site of In, at a charge of −1", "note": "The two farthest sites differ by 0.092 eV, or 12% of the largest energy near the fault, so the reference is that uncertain.", "r2SCAN": -0.181, "HSE06": -0.183, "PBEsol": -0.176}, {"member": "Sc on a site of In, neutral", "r2SCAN": -0.061, "HSE06": -0.056, "PBEsol": -0.066}, {"member": "Ti on a site of In, at a charge of +1", "note": "The two farthest sites differ by 0.081 eV, or 12% of the largest energy near the fault, so the reference is that uncertain.", "r2SCAN": -0.005, "HSE06": 0.017, "PBEsol": -0.011}, {"member": "Mn on a site of In, at a charge of −1", "r2SCAN": -0.052, "HSE06": -0.06, "PBEsol": -0.05}, {"member": "Fe on a site of In, neutral", "note": "In r²SCAN the DFT code warned of changed_orbitals. The two farthest sites differ by 0.069 eV, or 177% of the largest energy near the fault, so the reference is that uncertain. The cell's moment differs by over 1.5 μB between sites, so their energies are of unlike magnetic states.", "r2SCAN": -0.039, "HSE06": -0.019, "PBEsol": -0.058}, {"member": "Ga on a site of In, neutral", "note": "The two farthest sites differ by 0.052 eV, or 80% of the largest energy near the fault, so the reference is that uncertain.", "r2SCAN": 0.065, "HSE06": 0.064, "PBEsol": 0.058}, {"member": "Ge on a site of In, at a charge of +1", "note": "The two farthest sites differ by 0.103 eV, or 24% of the largest energy near the fault, so the reference is that uncertain.", "r2SCAN": 0.103, "HSE06": 0.116, "PBEsol": 0.095}, {"member": "As on a site of In, neutral", "r2SCAN": -0.211, "HSE06": -0.246, "PBEsol": -0.153}, {"member": "Y on a site of In, neutral", "note": "The two farthest sites differ by 0.040 eV, or 5% of the largest energy near the fault, so the reference is that uncertain.", "r2SCAN": -0.123, "HSE06": -0.122, "PBEsol": -0.122}, {"member": "Zr on a site of In, at a charge of +1", "note": "The two farthest sites differ by 0.045 eV, or 5% of the largest energy near the fault, so the reference is that uncertain.", "r2SCAN": -0.025, "HSE06": -0.015, "PBEsol": -0.031}, {"member": "Cd on a site of In, at a charge of −1", "note": "The two farthest sites differ by 0.034 eV, or 22% of the largest energy near the fault, so the reference is that uncertain.", "r2SCAN": -0.075, "HSE06": -0.078, "PBEsol": -0.07}, {"member": "Sn on a site of In, at a charge of +1", "note": "The two farthest sites differ by 0.047 eV, or 15% of the largest energy near the fault, so the reference is that uncertain.", "r2SCAN": 0.049, "HSE06": 0.058, "PBEsol": 0.044}, {"member": "Sb on a site of In, neutral", "note": "The two farthest sites differ by 0.039 eV, or 8% of the largest energy near the fault, so the reference is that uncertain.", "r2SCAN": -0.289, "HSE06": -0.317, "PBEsol": -0.239}, {"member": "Tl on a site of In, neutral", "r2SCAN": -0.046, "HSE06": -0.038, "PBEsol": -0.039}], "agreement": {"margin": 0.01, "all methods": {"on_each_member's_sign": {"agree": 18, "disagree": 2}, "on_each_pair's_order": {"agree": 167, "disagree": 8, "too_close_to_tell": 15}}, "HSE06 against r2SCAN": {"on_each_member's_sign": {"agree": 18, "disagree": 1, "too_close_to_tell": 1}, "on_each_pair's_order": {"agree": 175, "disagree": 6, "too_close_to_tell": 9}, "mean_difference": 0.0115, "mean_absolute_difference_as_percent_of_the_mean_size": 20.7, "mean_absolute_difference_in_changes_between_members_as_percent_of_their_mean_size": 24.5}, "PBEsol against r2SCAN": {"on_each_member's_sign": {"agree": 18, "disagree": 1, "too_close_to_tell": 1}, "on_each_pair's_order": {"agree": 170, "disagree": 5, "too_close_to_tell": 15}, "mean_difference": 0.00685, "mean_absolute_difference_as_percent_of_the_mean_size": 16.8, "mean_absolute_difference_in_changes_between_members_as_percent_of_their_mean_size": 18.4}}}]}